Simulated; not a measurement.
{"subject": "A substitution in water: the Si–O bond of SiH₃–OH, attacked in water by OH⁻, with 3 further water molecules", "context": "The molecule can be a dissolved product of etching. The etchant is met in TMAH, KOH and ammonia baths. Clusters and etchants are crossed systematically, so this needn't be a workable etch, and one step's rate isn't a film's etch rate.", "cluster_smiles": "[SiH3:1][OH:2]", "etchant_smiles": "[OH-:3]", "numbered_atoms": "1 is the centre, 2 leaves it, and 3 or an atom like it attacks. Protons on N, O, S and halogens are free to move, so the names are of the starting forms.", "total_charge": -1, "method": {"search": "A learned potential (OrbMol-v2), with a correction for the solvent that we fitted to DFT, searched at random for the complexes, intermediates and saddles, with protons passing directly or by way of the other molecules. It kept only paths on which the named etchant breaks the named bond, though a water may bind the centre too, and which leave the cluster's other bonds whole. So an attack by another of the molecules, on another bond or on a capping group may be faster. Most of that search ran on a quicker network that we taught to copy the potential, which then refined the lowest. All structures are closed shells, so no path by way of radicals, or of the solid's own electrons and holes, was searched.", "structures_and_vibrations": "B3LYP-D4 in PySCF, in a C-PCM continuum of water with SMD's radii (but at least 2 Å for metals), then converged the lowest candidates, followed each saddle downhill to both its ends by relaxations in short steps, and gave the vibrations, by differences of its forces. Its basis is def2-SVP on H to F, and def2-TZVP on heavier atoms without the main groups' f functions, with diffuse functions on N, chalcogens and halogens. Every structure, vibration and energy here is from DFT or beyond. ", "energies": "Final energies are single points by PySCF, in the def2-TZVPD basis with density fitting, in SMD's continuum of water at 25 °C, with SMD18's radii for Br and I and at least 2 Å for each metal. Elements past Kr have def2's scalar-relativistic core potentials, and there is no other relativity, no spin–orbit coupling and no counterpoise correction. The second continuum is C-PCM, with 1.2 times the van der Waals radii (1.32 Å for H, and at least 2.4 Å for metals) and no surface tensions. The values in a vacuum are on the same structures. There most ions with two or more negative charges don't bind their last electrons, which only the basis holds in. CCSD(T) is a composite estimate of its basis limit in a vacuum, with ωB97M-V's solvation energy added: Hartree–Fock in quadruple zeta, MP2's correlation extrapolated from triple and quadruple zeta (both by PySCF), and Psi4's DLPNO-CCSD(T) less its local MP2 in triple zeta, with its normal cut-offs, but for a tight one on pairs and looser ones on triples. The bases are jun-cc-pV(n+d)Z for H, B to F and Al to Cl, cc-pwCVnZ for the d block, and aug-cc-pwCVnZ less its highest diffuse shell for the heavier p block, with core potentials from Cu on. The d block's outer cores and the heavier p block's d shells are correlated, and other cores are frozen. On 14 small reactions of ours, the local approximation was 0.014 eV (0.6% of their mean size) from canonical CCSD(T) on average, and at most 0.04 eV (3%), and bound every complex a little too weakly.", "charges_and_bond_orders": "Charges, Wiberg's bond orders (both in intrinsic atomic orbitals) and frontier levels are ωB97M-V's in SMD. Atoms are numbered by their lines in that point's own structure, and angles are in degrees.", "free_energies": "A free energy adds to each method's energy the zero-point and thermal terms of a rigid rotor and harmonic oscillator, with Grimme's free-rotor entropy for soft modes, at 1 mol/L. Each state is the lowest arrangement that was found for it, with no symmetry number or entropy of conformers, so values are for one bond. Changes of conformer and of hydrogen bonds, the moves of protons away from an intermediate's centre or within the reactants' and products' complexes, and a metal's uptake of water are all taken to be fast.", "barriers_and_rates": "The barrier is the largest rise in free energy along the path, from the separate reactants, their complex, or any intermediate that is reached before that rise's top. B3LYP-D4, with estimated thermal terms, judges which minima off the path are so reached. But where such a minimum seemed deep enough to raise the barrier, and its way in lay within about 30 kJ/mol of that top, ωB97M-V at 25 °C settles it for all methods. Every method's barrier is along the path that is lowest by ωB97M-V, which needn't be its own lowest. Rates are Eyring's, with no tunnelling or recrossing. The continuum is that of pure water at 25 °C at every temperature, which is a rough stand-in for a hot or concentrated bath, and its own entropy is counted in the energy. Bringing molecules together costs a gas's entropy here, so a barrier from the separate reactants probably grows too fast with temperature, by roughly 15 kJ/mol in 100 K, and these rates give no reliable activation energy."}, "known_errors": "These calculations missed their check against measurements, in every method. On 31 measured rates of molecules in water, ωB97M-V's barriers are 13 kJ/mol (17%) off on average, which is over a hundredfold in rate. It orders 49 of 53 clearly different pairs of molecules' rates rightly, but its differences are about as far off as the measured ones are large. Against 19 etch rates of Si, Ge and their compounds, each taken as one site's barrier, it's 27 kJ/mol (30%) off, and orders only 16 of 21 clear pairs rightly, so it doesn't predict selectivities. Its 22 activation energies are 30 kJ/mol (51%) too low on average. No molecule tested an oxidation, fluoride's attack on Si, or any bond of Si or Ge but Si–O, and nothing tested HfO₂, ZrO₂, a low-k film or any III–V compound but AlN. For Si–O bonds, ωB97M-V's barriers are 13 kJ/mol (19%) too high on average for four methylsiloxanes with H₃O⁺ and OH⁻, but 30 (30%) too low against six etch rates of silica. Water's own path also runs in such a bath, so a barrier above water's doesn't mean that this etchant slows the step. In our own tests, three new searches in place of the one, with an earlier and less thorough way of following them up, moved 102 barriers by 4 kJ/mol (6%) on average, 13 of them by over 10, and by at most 26. Converging and vibrating the structures again in a triple-zeta basis on every atom moved 21 smaller cases' barriers by 1.2 kJ/mol (1.4%) on average, and by at most 4. The forces leave out the grid's response. Adding it, on a finer grid, moved 34 structures' free energies by 0.3 kJ/mol on average (0.4% of a typical barrier), and by at most 3.", "separate_reactants": {"about": "The zero of every level is the cluster alone at 1 mol/L, and the etchant together with its waters at 1 mol/L, each in the continuum.", "cluster": {"centre": "Si2", "centre's_charge": 1.05, "centre's_neighbours": [{"atoms": "Si2–O1", "group": "OH, which leaves", "length_ang": 1.662, "bond_order": 0.75, "charge": -0.92, "hydrogen_bonds_accepted": 0}, {"atoms": "Si2–H4", "group": "H", "length_ang": 1.485, "bond_order": 0.91, "charge": -0.19, "angle_from_the_leaving_atom": 111}, {"atoms": "Si2–H5", "group": "H", "length_ang": 1.485, "bond_order": 0.91, "charge": -0.19, "angle_from_the_leaving_atom": 111}, {"atoms": "Si2–H6", "group": "H", "length_ang": 1.479, "bond_order": 0.93, "charge": -0.17, "angle_from_the_leaving_atom": 105}], "highest_filled_eV": -11.033, "lowest_empty_eV": 0.998}, "etchant_with_its_waters": {"molecules": "OH⁻ + 3 H₂O", "highest_filled_eV": -9.85}}, "mechanism": "associative: the centre takes a new group, and the bond breaks afterwards", "lowest_path_found": [{"point": "the reactants' complex", "molecules": "SiH₃O⁻ + 4 H₂O", "free_energy_at_25_C_kJ_per_mol": {"ωB97M-V": -11.3, "PBE0-D3(BJ)": -11.8, "r²SCAN-D4": -17.0, "LC-ωPBE-D3(BJ)": -5.5, "CCSD(T)": -12.3, "ωB97M-V in C-PCM": -15.5}, "energy_without_thermal_terms_by_ωB97M-V_kJ_per_mol": -73.3, "centre": "Si1", "centre's_charge": 1.02, "centre's_neighbours": [{"atoms": "Si1–O2", "group": "O, which leaves", "length_ang": 1.609, "bond_order": 0.91, "charge": -1.05, "hydrogen_bonds_accepted": 3}, {"atoms": "Si1–H7", "group": "H", "length_ang": 1.498, "bond_order": 0.88, "charge": -0.22, "angle_from_the_leaving_atom": 113}, {"atoms": "Si1–H8", "group": "H", "length_ang": 1.498, "bond_order": 0.88, "charge": -0.22, "angle_from_the_leaving_atom": 113}, {"atoms": "Si1–H9", "group": "H", "length_ang": 1.497, "bond_order": 0.88, "charge": -0.22, "angle_from_the_leaving_atom": 113}]}, {"point": "saddle 1", "what": "Between the two ends of its descents, Si1–O6 forms.", "unstable_mode_per_cm": "147i", "that_mode_mostly_changes": ["Si1–O6"], "free_energy_at_25_C_kJ_per_mol": {"ωB97M-V": 39.1, "PBE0-D3(BJ)": 41.0, "r²SCAN-D4": 36.0, "LC-ωPBE-D3(BJ)": 45.1, "CCSD(T)": 42.6, "ωB97M-V in C-PCM": 33.5}, "energy_without_thermal_terms_by_ωB97M-V_kJ_per_mol": -24.9, "centre": "Si1", "centre's_charge": 1.02, "centre's_neighbours": [{"atoms": "Si1–O2", "group": "OH, which leaves", "length_ang": 1.674, "bond_order": 0.73, "charge": -0.93, "hydrogen_bonds_accepted": 0}, {"atoms": "Si1–O6", "group": "OH", "length_ang": 2.471, "bond_order": 0.16, "charge": -0.92, "hydrogen_bonds_accepted": 2, "angle_from_the_leaving_atom": 78}, {"atoms": "Si1–H7", "group": "H", "length_ang": 1.481, "bond_order": 0.89, "charge": -0.2, "angle_from_the_leaving_atom": 117}, {"atoms": "Si1–H8", "group": "H", "length_ang": 1.504, "bond_order": 0.86, "charge": -0.23, "angle_from_the_leaving_atom": 99}, {"atoms": "Si1–H9", "group": "H", "length_ang": 1.482, "bond_order": 0.89, "charge": -0.2, "angle_from_the_leaving_atom": 117}]}, {"point": "intermediate 1", "what": "an adduct", "molecules": "SiH₅O₂⁻ + 3 H₂O", "free_energy_at_25_C_kJ_per_mol": {"ωB97M-V": 10.4, "PBE0-D3(BJ)": 13.9, "r²SCAN-D4": 12.4, "LC-ωPBE-D3(BJ)": 15.6, "CCSD(T)": 12.8, "ωB97M-V in C-PCM": 4.7}, "energy_without_thermal_terms_by_ωB97M-V_kJ_per_mol": -55.8, "centre": "Si1", "centre's_charge": 1.02, "centre's_neighbours": [{"atoms": "Si1–O2", "group": "OH, which leaves", "length_ang": 1.843, "bond_order": 0.49, "charge": -0.93, "hydrogen_bonds_accepted": 1}, {"atoms": "Si1–O6", "group": "OH", "length_ang": 1.843, "bond_order": 0.49, "charge": -0.93, "hydrogen_bonds_accepted": 1, "angle_from_the_leaving_atom": 173}, {"atoms": "Si1–H7", "group": "H", "length_ang": 1.497, "bond_order": 0.88, "charge": -0.23, "angle_from_the_leaving_atom": 92}, {"atoms": "Si1–H8", "group": "H", "length_ang": 1.491, "bond_order": 0.88, "charge": -0.23, "angle_from_the_leaving_atom": 86}, {"atoms": "Si1–H9", "group": "H", "length_ang": 1.499, "bond_order": 0.87, "charge": -0.25, "angle_from_the_leaving_atom": 91}], "imaginary_modes_counted_as_real_per_cm": ["6i"]}, {"point": "saddle 2", "what": "Between the two ends of its descents, Si1–O2 breaks.", "unstable_mode_per_cm": "66i", "that_mode_mostly_changes": ["Si1–O2"], "free_energy_at_25_C_kJ_per_mol": {"ωB97M-V": 38.9, "PBE0-D3(BJ)": 41.2, "r²SCAN-D4": 34.4, "LC-ωPBE-D3(BJ)": 44.6, "CCSD(T)": 43.1, "ωB97M-V in C-PCM": 36.2}, "energy_without_thermal_terms_by_ωB97M-V_kJ_per_mol": -22.9, "centre": "Si1", "centre's_charge": 1.02, "centre's_neighbours": [{"atoms": "Si1–O2", "group": "OH, which leaves", "length_ang": 2.71, "bond_order": 0.1, "charge": -0.95, "hydrogen_bonds_accepted": 2}, {"atoms": "Si1–O5", "group": "OH", "length_ang": 1.666, "bond_order": 0.74, "charge": -0.92, "hydrogen_bonds_accepted": 0, "angle_from_the_leaving_atom": 75}, {"atoms": "Si1–H7", "group": "H", "length_ang": 1.481, "bond_order": 0.9, "charge": -0.2, "angle_from_the_leaving_atom": 76}, {"atoms": "Si1–H8", "group": "H", "length_ang": 1.481, "bond_order": 0.9, "charge": -0.2, "angle_from_the_leaving_atom": 76}, {"atoms": "Si1–H9", "group": "H", "length_ang": 1.494, "bond_order": 0.89, "charge": -0.21, "angle_from_the_leaving_atom": 176}]}, {"point": "the products' complex", "molecules": "SiH₃O⁻ + 4 H₂O", "free_energy_at_25_C_kJ_per_mol": {"ωB97M-V": -14.5, "PBE0-D3(BJ)": -15.9, "r²SCAN-D4": -19.7, "LC-ωPBE-D3(BJ)": -10.6, "CCSD(T)": -16.3, "ωB97M-V in C-PCM": -17.5}, "energy_without_thermal_terms_by_ωB97M-V_kJ_per_mol": -70.8, "centre": "Si1", "centre's_charge": 1.02, "centre's_neighbours": [{"atoms": "Si1–O2", "group": "OH₂, which leaves", "length_ang": 3.794, "bond_order": 0, "charge": -0.82, "hydrogen_bonds_accepted": 1}, {"atoms": "Si1–O3", "group": "O", "length_ang": 1.611, "bond_order": 0.9, "charge": -1.04, "hydrogen_bonds_accepted": 3}, {"atoms": "Si1–H7", "group": "H", "length_ang": 1.497, "bond_order": 0.88, "charge": -0.22}, {"atoms": "Si1–H8", "group": "H", "length_ang": 1.497, "bond_order": 0.88, "charge": -0.22}, {"atoms": "Si1–H9", "group": "H", "length_ang": 1.497, "bond_order": 0.88, "charge": -0.22}]}], "barrier": {"at_25_C_kJ_per_mol": {"ωB97M-V": 50.4, "PBE0-D3(BJ)": 53.0, "r²SCAN-D4": 53.0, "LC-ωPBE-D3(BJ)": 50.6, "CCSD(T)": 55.4, "ωB97M-V in C-PCM": 51.8}, "range_over_the_methods_kJ_per_mol": 5.0, "that_range_as_percent_of_ωB97M-V's_barrier": 10, "by_ωB97M-V_it_runs": "from the reactants' complex to saddle 1", "its_parts_by_ωB97M-V_kJ_per_mol": {"energy_in_a_vacuum": 52.9, "the_continuum": -4.5, "zero_point_energy": -1.9, "thermal_enthalpy": -3.5, "minus_T_times_entropy": 7.4}, "the_same_rise_by_the_structures'_B3LYP-D4_kJ_per_mol": 59.5}, "rates": [{"celsius": 25, "barrier_by_ωB97M-V_kJ_per_mol": 50.4, "log10_of_the_rate_per_second_with_1_mol_per_L_of_etchant": {"ωB97M-V": 4.0, "PBE0-D3(BJ)": 3.5, "r²SCAN-D4": 3.5, "LC-ωPBE-D3(BJ)": 3.9, "CCSD(T)": 3.1, "ωB97M-V in C-PCM": 3.7}, "log10_of_the_dilute_rate_constant_from_the_separate_reactants_by_ωB97M-V_L_per_mol_s": 5.9}, {"celsius": 80, "barrier_by_ωB97M-V_kJ_per_mol": 51.4, "log10_of_the_rate_per_second_with_1_mol_per_L_of_etchant": {"ωB97M-V": 5.3, "PBE0-D3(BJ)": 4.9, "r²SCAN-D4": 4.9, "LC-ωPBE-D3(BJ)": 4.8, "CCSD(T)": 4.5, "ωB97M-V in C-PCM": 5.1}}], "starts_in_the_search": 9724, "series": ["Si–OH, with H or SiH₃ on the centre, in which what changes is the number of SiH₃ groups on the centre", "Si–OH, with H or GeH₃ on the centre, in which what changes is the number of GeH₃ groups on the centre", "SiH₃–OH with each etchant"], "structures_ang": {"the separate cluster": ["O 1.187 0.352 0.331", "Si -0.380 0.057 -0.139", "H 1.720 -0.392 0.653", "H -0.431 -0.914 -1.261", "H -1.188 -0.471 0.990", "H -0.908 1.368 -0.574"], "the reactants' complex": ["Si -1.184 2.067 0.646", "O -0.433 0.712 0.209", "O -1.120 -1.757 0.792", "O 0.329 0.008 -2.205", "O 1.100 -2.353 -0.858", "O 2.022 -0.081 0.937", "H -0.371 2.907 1.582", "H -2.482 1.810 1.347", "H -1.511 2.950 -0.518", "H 0.025 0.352 -1.307", "H -0.952 -1.889 1.737", "H 1.071 0.578 -2.455", "H -0.909 -0.786 0.623", "H 0.929 -1.589 -1.452", "H 0.340 -2.307 -0.235", "H 2.023 -0.915 0.435", "H 1.122 0.292 0.720"], "saddle 1": ["Si 1.433 -1.559 0.302", "O 0.266 -2.289 1.255", "O 0.262 1.379 -1.939", "O -0.505 2.934 0.270", "O -1.860 0.685 1.269", "O -0.663 -0.626 -0.614", "H 1.614 -0.099 0.472", "H 2.656 -2.148 0.948", "H 1.534 -2.009 -1.106", "H -0.091 0.544 -1.454", "H 1.219 1.248 -2.005", "H -0.166 2.485 -0.539", "H -0.997 2.214 0.727", "H -1.436 0.118 0.532", "H -1.508 0.327 2.097", "H -1.156 -1.247 -1.171", "H -0.601 -1.959 0.955"], "intermediate 1": ["Si 1.439 -0.142 -0.295", "O 1.221 -1.969 -0.200", "O -2.605 0.204 0.234", "O -0.903 2.430 0.562", "O -1.339 -2.297 0.447", "O 1.547 1.694 -0.181", "H 2.891 -0.270 -0.639", "H 0.977 -0.107 1.122", "H 0.509 -0.053 -1.467", "H 1.417 -2.419 -1.035", "H -2.096 -0.632 0.326", "H -1.957 0.934 0.352", "H -1.215 3.121 -0.042", "H -0.366 -2.222 0.213", "H -1.353 -2.596 1.368", "H 1.806 2.111 -1.017", "H 0.027 2.214 0.253"], "saddle 2": ["Si -0.533 0.517 -2.185", "O 0.753 0.948 0.161", "O 1.951 -1.266 0.596", "O -0.379 -1.749 2.110", "O -1.060 -0.694 -1.171", "O -1.041 0.986 1.976", "H -0.948 1.888 -1.806", "H 0.900 0.456 -2.553", "H -1.290 0.191 -3.431", "H 1.267 1.744 -0.029", "H 1.953 -1.749 -0.243", "H -0.702 -0.819 2.125", "H 0.455 -1.690 1.591", "H 1.540 -0.345 0.379", "H -0.655 -0.631 -0.290", "H -1.885 1.153 1.531", "H -0.323 1.061 1.238"], "the products' complex": ["Si 0.584 -0.509 -2.312", "O -2.198 -0.301 0.258", "O 0.211 -0.186 -0.779", "O -1.158 1.345 2.295", "O 1.035 -1.678 1.268", "O 1.002 1.919 0.575", "H -0.625 -0.648 -3.184", "H 1.352 -1.784 -2.466", "H 1.427 0.559 -2.938", "H -1.295 -0.297 -0.189", "H -2.338 -1.220 0.532", "H -1.616 0.744 1.666", "H -0.357 1.615 1.792", "H 0.737 -1.131 0.485", "H 0.625 -1.244 2.031", "H 0.749 1.120 0.013", "H 1.866 1.695 0.952"]}, "run_times": ["search by a learned potential (OrbMol-v2) plus a model of solvation, 2 runs (11 to 17 atoms): 298 to 892 s each on 16 vCPUs (AMD EPYC).", "convergence of saddles, with the descents to their ends, by B3LYP-D4 in C-PCM water, in PySCF, 4 runs (17 atoms): 311 to 713 s each on 4 vCPUs (AMD EPYC).", "relaxation of the lowest candidates by B3LYP-D4 in C-PCM water, in PySCF, 6 runs (3 to 17 atoms): 17 to 220 s each on 4 vCPUs (AMD EPYC, Intel Xeon).", "vibrations by B3LYP-D4 in C-PCM water, in PySCF, 5 runs (17 atoms): 125 to 158 s each on 16 vCPUs (AMD EPYC, Intel Xeon).", "def2-TZVPD single points in PySCF, in four functionals in SMD water, and in ωB97M-V also in C-PCM and a vacuum, 10 runs (3 to 17 atoms): 18 to 299 s each on 4 vCPUs (AMD EPYC, Intel Xeon).", "search by a learned potential (OrbMol-v2) plus a model of solvation, 2 runs (3 to 6 atoms): 10 to 18 s each on 4 vCPUs (AMD EPYC).", "vibrations by B3LYP-D4 in C-PCM water, in PySCF, 3 runs (3 to 11 atoms): 7 to 101 s each on 4 vCPUs (AMD EPYC)."]}